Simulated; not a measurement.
{"series": "Adsorption of H2S on hydroxylated Al₂O₃", "what_changes": "its form and face", "about": "These values are gathered from the members' own records, and the series may have further members that aren't given here. A pair of members is compared in the methods that have both. The methods disagree on it if two put it in opposite orders, each by more than any stated margin, and it's otherwise too close to tell if one is within that margin. Signs are counted likewise. A percentage is null where the mean size is within the margin. Agreement between methods doesn't show that they're right.", "quantities": [{"quantity": "adsorption energy, in eV", "methods_and_checks": ["Plane-wave PAW DFT, with one adsorbate in a periodic slab's cell. A learned potential proposed the poses, r²SCAN+rVV10 relaxed the best, and the other functionals took its lowest structure, which they relaxed again on metals and left as it was elsewhere, so another form may be lower in them. Each value is for the lowest structure found in which the adsorbate stays whole, counted from the clean slab and the free adsorbate, and is negative for binding. A member that reacted in every start, or in effect in its lowest structure, is missing. Reactions weren't searched for and no barrier was calculated, so a member with no remark on a lower product may be only metastable too. Members can also differ in their cell, as each one's coverage shows, and unlike surfaces in their slab's thickness and in how fully they're ended."], "members": [{"member": "hydroxylated α-Al₂O₃(0001), with 15.3 bridging OH per nm²", "note": "0.7 per nm²; hydrogen-bonded; its class is unchecked against measurements", "r²SCAN+rVV10": -0.44, "rev-vdW-DF2": -0.4, "RPBE-D3": -0.47, "HSE06-D3": -0.47, "ωB97M-V": -0.38}, {"member": "hydroxylated α-Al₂O₃(1-102), with 4.1 terminal OH and 4.1 bridging OH per nm²", "note": "0.8 per nm²; S bonded to the surface's Al at 2.44 Å, hydrogen-bonded; counted from a metastable form of the clean slab; the search also met a lower product of a reaction, at -1.61 eV in r²SCAN+rVV10; its class is unchecked against measurements", "r²SCAN+rVV10": -0.99, "rev-vdW-DF2": -0.84, "RPBE-D3": -0.84, "HSE06-D3": -1.05, "ωB97M-V": -0.87}, {"member": "amorphous Al₂O₃ with 7.2 OH per nm²", "note": "0.9 per nm²; hydrogen-bonded; counted from a metastable form of the clean slab; its class is unchecked against measurements", "r²SCAN+rVV10": -0.62, "rev-vdW-DF2": -0.59, "RPBE-D3": -0.6, "HSE06-D3": -0.65, "ωB97M-V": -0.53}], "agreement": {"margin": 0.05, "all methods": {"on_each_member's_sign": {"agree": 3, "disagree": 0}, "on_each_pair's_order": {"agree": 3, "disagree": 0}}, "rev-vdW-DF2 against r²SCAN+rVV10": {"on_each_member's_sign": {"agree": 3, "disagree": 0}, "on_each_pair's_order": {"agree": 3, "disagree": 0}, "mean_difference": 0.0733, "mean_absolute_difference_as_percent_of_the_mean_size": 10.7, "mean_absolute_difference_in_changes_between_members_as_percent_of_their_mean_size": 21.8}, "RPBE-D3 against r²SCAN+rVV10": {"on_each_member's_sign": {"agree": 3, "disagree": 0}, "on_each_pair's_order": {"agree": 3, "disagree": 0}, "mean_difference": 0.0467, "mean_absolute_difference_as_percent_of_the_mean_size": 9.8, "mean_absolute_difference_in_changes_between_members_as_percent_of_their_mean_size": 32.7}, "HSE06-D3 against r²SCAN+rVV10": {"on_each_member's_sign": {"agree": 3, "disagree": 0}, "on_each_pair's_order": {"agree": 3, "disagree": 0}, "mean_difference": -0.04, "mean_absolute_difference_as_percent_of_the_mean_size": 5.9, "mean_absolute_difference_in_changes_between_members_as_percent_of_their_mean_size": 5.5}, "ωB97M-V against r²SCAN+rVV10": {"on_each_member's_sign": {"agree": 3, "disagree": 0}, "on_each_pair's_order": {"agree": 3, "disagree": 0}, "mean_difference": 0.09, "mean_absolute_difference_as_percent_of_the_mean_size": 13.2, "mean_absolute_difference_in_changes_between_members_as_percent_of_their_mean_size": 10.9}}}]}